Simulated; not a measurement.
{"title": "Ordered monolayers of R–SO₃H (R = butyl) on bare anatase TiO₂(101)", "method": "Plane-wave PAW DFT in VASP 6.6.1, at 0 K with no vibrations. rev-vdW-DF2 relaxed the structures, and r²SCAN+rVV10, optB88-vdW and BEEF-vdW are single points on those. The three vdW-DFs use VASP's recommended PAW datasets at 500 eV, and r²SCAN+rVV10 harder ones at 600 eV. The single points have real-space projectors, a dipole correction and on a metal a finer mesh of k-points than the relaxations. Smearing is Gaussian, of 0.15 eV on a metal and otherwise 0.03, and energies are extrapolated to none. At each density, rigid molecules with extended chains were packed from random starts, the learned potential PET-MAD-S with D3 relaxed and varied the best of those, and DFT relaxed the lowest few. The free molecule is the lowest of up to four conformers, with its chain extended. A second search on the potential began from the lowest arrangements of the heads and their protons that it had found with ethyl tails. Where a layer seemed to lie too high it had a further start, which was built from a like layer with another tail or on a like face, or came from a longer search on the potential.", "known_errors": "This kind of calculation missed our marks against measured monolayers, each of which was compared at its measured density, or else at the one with the lowest energy per molecule. For 33 layers the change of work function was off by 0.5 to 0.6 eV (69 to 87%, by the functional), mostly too negative, which is about as poor as guessing one value. Only 8 of those were measured from a clean face, and there rev-vdW-DF2 was off by 0.4 eV (56%). The tilts of 22 were off by 23° (109%), mostly too large. The thicknesses of 13 were off by 18%, and the densities of 18 by 19%, both mostly too small. The energies are unchecked. A second, harder search of 55 random layers found a packing over 0.1 eV lower for 3 of them, by up to 0.3 eV (16%). It moved their changes of work function, which depend strongly on the packing, by about 0.14 eV (12%) on average, and by up to 1.6 eV. Finer k-points moved 16 layers' energies by at most 0.02 eV (0.3% on average). The layer is a perfect crystal with at most three molecules in its cell, on a flat face. So small a cell can space the heads unevenly, which overstates a layer's crowding. A real layer has disordered chains, domains and pinholes, and may rebuild the face, as thiolates do on Cu, Ag and Au by binding adatoms. The search started from the stated form of the head, with acidic protons free to move, so another form may be lower. No barrier to forming the layer, or to its falling apart, was calculated. The energies leave out the entropy that a gas loses on binding, and any solvent, so they don't by themselves say which density forms. ", "face": {"name": "bare anatase TiO₂(101)", "made": "The slab was cut from the bulk crystal, with 4 corrugated layers, of which the lowest is held. Its back is bare and relaxed. It keeps the lattice constants of r²SCAN+rVV10, and was relaxed again in each layer's own cell."}, "molecule": {"formula": "C₄H₁₀O₃S", "smiles": "OS(=O)(=O)CCCC", "R": "butyl"}, "equation": "R–SO₃H → RSO₃* + H*", "notation": "* marks what is on the face, and a negative energy is downhill from the clean face and the gas. The H* is on one of the face's anions. A tilt is from the face's normal, and the thickness runs from the clean face's highest atom to each molecule's highest, both other than H, and is averaged over the cell's molecules. The change of work function is that of the vacuum level over the face, against that under the slab. It leaves out band bending.", "layers": [{"molecules_per_nm²": 5.17, "area_per_molecule_Å²": 19.3, "molecules_in_the_cell": 2, "k_points": "3×3", "energy_of_the_equation_per_molecule_eV": {"rev-vdW-DF2": -1.68, "r²SCAN+rVV10": -1.88, "optB88-vdW": -1.97, "BEEF-vdW": -1.16}, "energy_per_area_in_rev-vdW-DF2_eV_per_nm²": -8.7, "change_of_work_function_eV": {"rev-vdW-DF2": -0.91, "r²SCAN+rVV10": -0.82, "optB88-vdW": -0.91, "BEEF-vdW": -0.81}, "tilt_of_each_tail_degrees": [13, 22], "thickness_Å": 7.5, "gauche_bonds_within_the_cell's_tails": 0, "each_molecule's_bonds_to_the_face_Å": ["O–Ti 1.92", "O–Ti 2.02"], "packings_relaxed_with_the_potential": 476, "DFT's_other_packings_above_it_eV_per_molecule": [0.1, 0.2]}, {"molecules_per_nm²": 3.45, "area_per_molecule_Å²": 29.0, "molecules_in_the_cell": 2, "k_points": "2×3", "energy_of_the_equation_per_molecule_eV": {"rev-vdW-DF2": -2.03, "r²SCAN+rVV10": -2.24, "optB88-vdW": -2.31, "BEEF-vdW": -1.65}, "energy_per_area_in_rev-vdW-DF2_eV_per_nm²": -7.0, "change_of_work_function_eV": {"rev-vdW-DF2": -1.0, "r²SCAN+rVV10": -0.95, "optB88-vdW": -1.0, "BEEF-vdW": -0.9}, "tilt_of_each_tail_degrees": [58, 39], "thickness_Å": 5.9, "gauche_bonds_within_the_cell's_tails": 0, "each_molecule's_bonds_to_the_face_Å": ["O–Ti 2.03", "O–Ti 2.06, O–Ti 2.08"], "packings_relaxed_with_the_potential": 473, "DFT's_other_packings_above_it_eV_per_molecule": [0.04, 0.1, 0.23]}, {"molecules_per_nm²": 2.58, "area_per_molecule_Å²": 38.7, "molecules_in_the_cell": 1, "k_points": "3×3", "energy_of_the_equation_per_molecule_eV": {"rev-vdW-DF2": -2.08, "r²SCAN+rVV10": -2.36, "optB88-vdW": -2.38, "BEEF-vdW": -1.59}, "energy_per_area_in_rev-vdW-DF2_eV_per_nm²": -5.4, "change_of_work_function_eV": {"rev-vdW-DF2": -1.11, "r²SCAN+rVV10": -1.09, "optB88-vdW": -1.11, "BEEF-vdW": -1.03}, "tilt_of_each_tail_degrees": [79], "thickness_Å": 4.2, "gauche_bonds_within_the_cell's_tails": 0, "each_molecule's_bonds_to_the_face_Å": ["O–Ti 2.13, O–Ti 2.15"], "packings_relaxed_with_the_potential": 238, "DFT's_other_packings_above_it_eV_per_molecule": [0.04, 0.04, 0.1, 0.16]}], "between_the_densities": {"molecules_per_nm²_with_the_lowest_energy_per_molecule": {"rev-vdW-DF2": 2.58, "r²SCAN+rVV10": 2.58, "optB88-vdW": 2.58, "BEEF-vdW": 3.45}, "one_density_is_within_0.05_eV_of_the_lowest_in_every_method": false, "energy_of_each_added_molecule_eV": {"from 2.58 to 3.45 per nm²": {"rev-vdW-DF2": -1.9, "r²SCAN+rVV10": -1.9, "optB88-vdW": -2.1, "BEEF-vdW": -1.8}, "from 3.45 to 5.17 per nm²": {"rev-vdW-DF2": -1.0, "r²SCAN+rVV10": -1.2, "optB88-vdW": -1.3, "BEEF-vdW": -0.2}}, "note": "An added molecule's energy is a small difference between two layers, which magnifies their errors several times."}, "structure_of_one_layer": {"molecules_per_nm²": 5.17, "cell_Å": [[1.888, 5.124, 0.0], [-7.55, 0.0, 0.0], [0.0, 0.0, 42.0]], "atoms_Å": ["O -3.78 1.53 1.00 held", "Ti -3.78 3.12 1.88 held", "O -5.66 3.63 1.66 held", "O -3.78 5.08 2.40 held", "Ti -3.78 0.34 2.41 held", "O -3.78 2.17 3.38 held", "O -5.66 5.03 4.48", "Ti -0.01 1.66 5.32", "O -5.67 2.07 5.40", "O -0.00 3.57 5.98", "Ti -5.66 3.93 6.08", "O -0.01 0.64 6.89", "O -5.68 3.57 8.05", "Ti -0.01 0.27 8.80", "O -5.67 0.66 8.92", "O -0.01 2.12 9.56", "Ti -5.67 2.50 9.66", "O -5.65 4.35 10.40", "O -5.67 2.18 11.62", "Ti -5.67 4.09 12.30", "O -0.02 4.44 12.44", "O -0.01 0.76 13.09", "Ti -5.67 1.18 13.24", "O -5.68 3.00 13.92", "O -0.00 1.53 1.00 held", "Ti -0.00 3.12 1.88 held", "O -1.89 3.63 1.66 held", "O -0.00 5.08 2.40 held", "Ti -0.00 0.34 2.41 held", "O -0.00 2.17 3.38 held", "O -1.89 5.03 4.49", "Ti -3.78 1.64 5.32", "O -1.89 2.07 5.40", "O -3.78 3.57 5.99", "Ti -1.89 3.92 6.10", "O -3.77 0.64 6.89", "O -1.89 3.56 8.06", "Ti -3.78 0.24 8.81", "O -1.90 0.64 8.96", "O -3.79 2.12 9.55", "Ti -1.90 2.48 9.73", "O -1.92 4.35 10.43", "O -1.91 2.18 11.65", "Ti -1.90 4.03 12.33", "O -3.78 4.44 12.49", "O -3.79 0.73 13.20", "Ti -1.90 1.10 13.36", "O -1.88 2.94 13.97", "O 0.07 5.62 15.19", "S 0.08 6.15 16.65", "O -1.18 6.80 16.94", "O 1.28 6.95 16.85", "C 0.18 4.68 17.65", "C 0.15 5.05 19.14", "C 0.18 3.79 20.02", "C 0.18 4.13 21.51", "H 1.11 4.16 17.37", "H -0.66 4.05 17.36", "H 1.00 5.70 19.39", "H -0.77 5.62 19.36", "H 1.08 3.20 19.77", "H -0.68 3.15 19.76", "H 1.06 4.73 21.78", "H 0.19 3.22 22.13", "H -0.72 4.70 21.78", "O -2.37 4.22 16.06", "S -3.70 4.80 16.22", "O -4.80 3.84 16.14", "O -3.90 5.92 15.22", "C -3.75 5.50 17.85", "C -3.63 4.39 18.89", "C -3.63 4.94 20.32", "C -3.59 3.81 21.35", "H -4.70 6.05 17.90", "H -2.91 6.21 17.88", "H -4.46 3.67 18.77", "H -2.71 3.81 18.71", "H -4.54 5.55 20.48", "H -2.77 5.61 20.46", "H -4.47 3.15 21.26", "H -3.57 4.20 22.38", "H -2.69 3.18 21.21", "H -2.03 3.40 14.88", "H -5.38 3.31 14.85"]}, "run_times": ["rev-vdW-DF2 relaxation of a molecule in VASP, with the learned potential PET-MAD-S choosing the steps, 3 runs (18 atoms): 219 to 421 s each on 32 vCPUs (AMD EPYC, Intel Xeon).", "single points of a molecule in VASP, in rev-vdW-DF2, optB88-vdW, BEEF-vdW (18 atoms): 311 s on 32 vCPUs (AMD EPYC).", "single points of a molecule in VASP, in r²SCAN+rVV10 (18 atoms): 372 s on 32 vCPUs (AMD EPYC).", "search over packings with the learned potential PET-MAD-S and D3, 12 runs (72 to 108 atoms): 642 to 2,022 s each on 32 vCPUs (AMD EPYC, Intel Xeon).", "rev-vdW-DF2 relaxation in VASP, with the learned potential PET-MAD-S choosing the steps, 15 runs (66 to 108 atoms): 449 to 1,416 s each on 32 vCPUs (AMD EPYC, Intel Xeon).", "rev-vdW-DF2 relaxation in VASP, with the learned potential PET-MAD-S choosing the steps, 3 runs (48 atoms): 874 to 1,326 s each on 16 vCPUs (AMD EPYC).", "single points in VASP, in rev-vdW-DF2, optB88-vdW, BEEF-vdW, 4 runs (66 to 108 atoms): 399 to 631 s each on 32 vCPUs (AMD EPYC, Intel Xeon).", "single points in VASP, in r²SCAN+rVV10, 5 runs (48 to 108 atoms): 958 to 2,265 s each on 32 vCPUs (AMD EPYC, Intel Xeon).", "single points in VASP, in rev-vdW-DF2, with spin, 3 runs (66 to 108 atoms): 580 to 1,964 s each on 32 vCPUs (AMD EPYC).", "single points in VASP, in rev-vdW-DF2, optB88-vdW, BEEF-vdW (48 atoms): 665 s on 16 vCPUs (Intel Xeon).", "search over packings with the learned potential PET-MAD-S and D3, 6 runs (60 to 66 atoms): 236 to 610 s each on 16 vCPUs (AMD EPYC, Intel Xeon)."]}